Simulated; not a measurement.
{"material": "Pm-3m TmAu(110) on P4/nmm SnO(001)", "family": "metals on semiconductors and insulators", "design": {"substrate": "SnO", "film": "TmAu", "fit": 1}, "method": "One abrupt interface between two stoichiometric slabs in vacuum, at 0 K, with the film strained to the substrate. Indices are on the axes of each space group's standard setting. Each crystal was relaxed beforehand in r²SCAN+rVV10 in VASP. The learned potential PET-MAD ranked its faces and endings, and with D3 chose the arrangement, and but for magnetic metals and some other magnets set the film's thinning and inner displacements and each slab's far face, which DFT holds as they are. r²SCAN+rVV10 in our DFT code (PAW, 480 eV, dipole correction) relaxed up to 6 Å on each side of the interface, and the same atoms of each slab alone, for up to three pairs of endings. The values are those of the pair with the highest work of separation less the cost of its two cuts, which is the potential's less what the bare slabs gain in DFT. Band edges are those of the unstrained bulk crystals in HSE06, plus any spin–orbit shift from r²SCAN in VASP, lined up by the atoms' potentials in each slab's middle, and followed to the interface along any field there.", "check_against_measurements": {"summary": "The barriers were compared with published measurements on 249 pairs, whatever face was measured and with a pair's two barriers related by its measured gap, and were 0.45 eV off for electrons and 0.53 for holes (root mean square), with the largest misses on wide gaps. Their differences between two substrates under one metal beat predicting none, though for electrons only narrowly without the gaps of over 5 eV, but those between two metals on one substrate didn't: they were 0.44 eV off against 0.38, though 70% of those measured at 0.2 eV or more had the right sign. The works were compared with those of 62 pairs, mostly from liquid drops on ceramics or glass and then raised by 28% (the median by which the solid metals' calculated surface energies exceed their liquids' measured surface tensions), and were 0.76 J/m² too high on average, most of all on nitrides, SiC and diamond, and their differences were worse than predicting none (1.04 against 0.54 J/m²). The dipole is unchecked. Where two metals' barriers were calculated to differ by 0.65 eV or more, the measured difference was typically a third of that, so a ranking of metals is the calculation's, and may not hold in real contacts. The 25 electron barriers that were calculated at 0.6 eV or less, with 1.5 eV or more for holes, were 0.5 eV too low on average. About a fifth of the library was added after this comparison: most of its magnets, ordered alloys and semimetals, every crystal of over 24 atoms, and those with Pr, Nd or a noble gas. Eleven electron barriers with those metals, seven of them Cr's, were then 0.77 eV off, or 0.43 without Cr on BN, which was 2.2 eV too low. Three more were stopped unfinished.", "properties": {"electron barrier": {"bar": "missed, with an error in a change of substrate of 0.63 eV, against a bar of 0.40 and 1.31 for predicting no change", "least_change_taken_as_resolved": "0.65 eV"}, "hole barrier": {"bar": "missed, with an error in a change of substrate of 0.80 eV, against a bar of 0.40 and 1.71 for predicting no change", "least_change_taken_as_resolved": "0.8 eV"}}, "failed": {"a barrier's change between two metals on one substrate": "an error of 0.44 eV, against a bar of 0.40 and 0.38 for predicting no change", "work of separation": "an error in a change of 1.04 J/m², against a bar of 0.45 and 0.54 for predicting no change"}}, "known_limit": "Against measurements of liquid metals on crystals with a gap, this method's works of separation did worse than predicting no change. They are those of ideal, clean faces, and can be many times the measured ones, above all on diamond, SiC and nitrides. Where our DFT code holds a lanthanide's 4f shell in the core, it uses pslibrary's PAW files with an added f projector. That projector was set by agreement with VASP, so a repeat in VASP isn't wholly independent.", "warnings": ["The 4f electrons of Tm are held in the core, as for a trivalent atom, by pslibrary's PAW files with an added f projector that was set by agreement with VASP.", "Nothing tests how far the two crystals would react in time, or whether this interface could be grown. Other faces, endings or oxygen contents can give very different values."], "caution": "Some of these results are doubtful; see the notes after them.", "substrate": {"formula": "SnO", "space_group": "P4/nmm", "lattice_lengths_A": [3.797, 3.797, 4.771], "face": "(001)", "cells_in_the_ending": 1, "outer_planes_before_relaxing": "Sn, O₂ at 1.2 Å, Sn at 2.3 Å", "on_the_relaxed_bare_face": "each element's outermost atom lies at a depth of 0.0 Å for Sn and 1.2 Å for O", "hse06_gap_eV": 0.24, "r2scan_rvv10_gap_without_spin_orbit_coupling_eV": -0.01, "spin_orbit_coupling_included": true, "bare_ionisation_energy_eV": 4.37, "bare_electron_affinity_eV": 4.13}, "film": {"formula": "TmAu", "space_group": "Pm-3m", "lattice_lengths_A": [3.51, 3.51, 3.51], "face": "(110)", "cells_in_the_ending": 1, "outer_planes_before_relaxing": "TmAu, TmAu at 2.5 Å", "on_the_relaxed_bare_face": "each element's outermost atom lies at a depth of 0.0 Å for Tm and 0.2 Å for Au", "note": "The lattice lengths are the unstrained crystal's, and the bare levels the strained film's.", "bare_work_function_eV": 3.64}, "fit": "5 cells of TmAu(110) on 6 of SnO(001), with [1-1-2] along [120], in 86.5 Å² and 170 atoms; the film is strained by +2.6% and −3.2% in the plane and +0.6% along its normal", "values": {"electron_barrier_eV": -0.24, "hole_barrier_eV": 0.48, "work_of_separation_J_per_m2": 0.96, "shortest_distance_across_A": 2.9, "interface_dipole_eV": -0.26}, "standard_errors": {"electron_barrier_eV": 0.24, "hole_barrier_eV": 0.24, "interface_dipole_eV": 0.24}, "definitions": {"electron_barrier_eV": "The substrate's conduction edge less the Fermi level.", "hole_barrier_eV": "The Fermi level less the substrate's valence edge.", "work_of_separation_J_per_m2": "The energy to part the interface into two relaxed slabs, with the film still strained.", "shortest_distance_across_A": "The shortest distance between an atom of the substrate and one of the film.", "interface_dipole_eV": "How far joining raises the film's levels against the substrate's, from where a common vacuum level puts them.", "standard_errors": "Rough allowances for tied endings, a field in a slab, charge in r²SCAN's bands or a semimetal's gap on the k-mesh. They aren't statistical, and leave out the method's own error."}, "search": ["the learned potential PET-MAD, with D3's dispersion, relaxed 32 placings, and has a work of separation of 0.96 J/m² for this one", "SnO ends, before relaxing and in one cell of its face, in Sn, O₂ at 1.2 Å, Sn at 2.3 Å", "TmAu ends, before relaxing and in one cell of its face, in TmAu, TmAu at 2.5 Å", "the potential has no spin, and was given Y in place of Tm"], "other_endings": [], "bonding": "shortest distance across 2.90 Å (Au–Sn, the film's atom first); contacts within 1.17 times their covalent radii and 0.7 Å of both atoms' shortest: Au–Sn 2.3 per nm² at 2.90–2.91 Å, Tm–Sn 10.4 per nm² at 2.99–3.58 Å", "structure": {"cell_A": [[3.797, 7.594, 0.0], [-7.594, 7.594, 0.0], [0.0, 0.0, 48.0]], "symbols": "Sn O O Sn Sn O O Sn Sn O O Sn Sn O O Sn Sn O O Sn Sn O O Sn Sn O O Sn Sn O O Sn Sn O O Sn Sn O O Sn Sn O O Sn Sn O O Sn Sn O O Sn Sn O O Sn Sn O O Sn Sn O O Sn Sn O O Sn Sn O O Sn Sn O O Sn Sn O O Sn Sn O O Sn Sn O O Sn Sn O O Sn Sn O O Sn Sn O O Sn Sn O O Sn Sn O O Sn Sn O O Sn Sn O O Sn Sn O O Sn Tm Au Tm Au Tm Au Tm Au Tm Au Tm Au Tm Au Tm Au Tm Au Tm Au Tm Au Tm Au Tm Au Tm Au Tm Au Tm Au Tm Au Tm Au Tm Au Tm Au Tm Au Tm Au Tm Au Tm Au Tm Au", "substrate_atoms": 120, "positions_from_the_learned_potential_A": [[-3.8, 5.7, 6.58], [-0.01, 11.4, 7.74], [-1.9, 5.7, 7.74], [-1.9, 3.8, 8.89], [-3.8, 5.7, 11.49], [-3.8, 3.8, 12.64], [-1.9, 5.7, 12.64], [-1.9, 3.8, 13.79], [-3.8, 5.7, 16.26], [-3.8, 3.8, 17.41], [-1.9, 5.7, 17.41], [-1.9, 3.8, 18.56], [-3.8, 5.7, 21.03], [-3.8, 3.8, 22.18], [-1.9, 5.7, 22.18], [-1.9, 3.8, 23.33], [-3.8, 5.68, 25.96], [-3.72, 3.73, 27.13], [-1.96, 5.75, 27.2], [-1.9, 3.79, 28.24], [-3.8, 9.5, 6.58], [-3.8, 7.6, 7.74], [-1.9, 9.5, 7.74], [-1.9, 7.6, 8.89], [-3.8, 9.49, 11.49], [-3.8, 7.59, 12.64], [-1.9, 9.49, 12.64], [-1.9, 7.59, 13.79], [-3.8, 9.49, 16.26], [-3.8, 7.59, 17.41], [-1.9, 9.49, 17.41], [-1.9, 7.59, 18.56], [-3.8, 9.49, 21.03], [-3.8, 7.59, 22.18], [-1.9, 9.49, 22.18], [-1.9, 7.59, 23.33], [-3.84, 9.55, 25.96], [-3.88, 7.64, 27.03], [-1.9, 9.51, 27.01], [-1.94, 7.63, 28.24], [-3.8, 13.29, 6.58], [-3.8, 11.4, 7.74], [-1.9, 13.29, 7.74], [-1.9, 11.4, 8.89], [-3.8, 13.29, 11.49], [-3.8, 11.39, 12.64], [-5.7, 5.7, 12.64], [-1.9, 11.39, 13.79], [-3.8, 13.29, 16.26], [-3.8, 11.39, 17.41], [-5.7, 5.7, 17.41], [-1.9, 11.39, 18.56], [-3.8, 13.29, 21.03], [-3.8, 11.39, 22.18], [-5.7, 5.7, 22.18], [-1.9, 11.39, 23.33], [-3.74, 13.22, 25.97], [-3.79, 11.38, 27.31], [-1.82, 13.19, 27.21], [-1.85, 11.33, 28.29], [-0.0, 1.9, 6.58], [3.79, 7.6, 7.74], [-5.7, 9.5, 7.74], [-5.7, 7.6, 8.89], [-0.0, 1.9, 11.49], [0.0, 0.0, 12.64], [-5.7, 9.49, 12.64], [-5.7, 7.59, 13.79], [-0.0, 1.9, 16.26], [0.0, 0.0, 17.41], [-5.7, 9.49, 17.41], [-5.7, 7.59, 18.56], [-0.0, 1.9, 21.03], [0.0, 0.0, 22.18], [-5.7, 9.49, 22.18], [-5.7, 7.59, 23.33], [0.02, 1.89, 25.97], [-7.5, 7.53, 27.03], [-5.76, 9.58, 27.21], [-5.69, 7.59, 28.23], [-0.0, 5.7, 6.58], [-0.01, 3.8, 7.74], [1.89, 5.7, 7.74], [1.89, 3.8, 8.89], [0.0, 5.7, 11.49], [-0.0, 3.8, 12.64], [1.9, 5.7, 12.64], [1.9, 3.8, 13.79], [0.0, 5.7, 16.26], [-0.0, 3.8, 17.41], [1.9, 5.7, 17.41], [1.9, 3.8, 18.56], [0.0, 5.7, 21.03], [-0.0, 3.8, 22.18], [1.9, 5.7, 22.18], [1.9, 3.8, 23.33], [-0.02, 5.72, 25.96], [-0.07, 3.85, 27.14], [1.91, 5.66, 27.01], [1.87, 3.84, 28.3], [-0.0, 9.5, 6.58], [-0.01, 7.6, 7.74], [1.89, 9.5, 7.74], [1.89, 7.6, 8.89], [0.0, 9.49, 11.49], [-0.0, 7.59, 12.64], [-1.9, 1.9, 12.64], [1.9, 7.59, 13.79], [0.0, 9.49, 16.26], [-0.0, 7.59, 17.41], [-1.9, 1.9, 17.41], [1.9, 7.59, 18.56], [0.0, 9.49, 21.03], [-0.0, 7.59, 22.18], [-1.9, 1.9, 22.18], [1.9, 7.59, 23.33], [0.03, 9.45, 25.95], [0.01, 7.59, 27.21], [1.97, 9.42, 27.2], [1.95, 7.55, 28.24], [0.39, 10.63, 41.42], [-2.27, 12.15, 41.16], [-4.55, 5.31, 38.75], [-1.13, 9.87, 38.9], [0.39, 10.63, 36.19], [-2.27, 12.15, 36.19], [-4.58, 5.27, 33.63], [-1.17, 9.85, 33.52], [0.41, 10.62, 30.97], [-2.26, 12.13, 31.07], [-5.69, 7.6, 41.42], [-0.76, 1.52, 41.16], [0.77, 2.28, 38.75], [-3.41, 14.43, 38.9], [-5.69, 7.6, 36.19], [-0.75, 1.52, 36.19], [0.79, 2.33, 33.64], [-3.51, 14.46, 33.69], [-5.69, 7.6, 31.25], [-0.7, 1.55, 31.26], [-0.37, 4.56, 41.42], [-3.03, 6.08, 41.16], [-1.51, 6.83, 38.75], [-1.89, 3.8, 38.9], [-0.37, 4.56, 36.19], [-3.03, 6.08, 36.19], [-1.49, 6.8, 33.63], [-1.89, 3.8, 33.53], [-0.4, 4.58, 30.97], [-3.09, 6.06, 31.26], [-2.65, 9.11, 41.42], [-5.31, 10.63, 41.16], [-3.79, 11.39, 38.75], [-4.17, 8.35, 38.9], [-2.65, 9.12, 36.19], [-5.31, 10.63, 36.19], [-3.79, 11.39, 33.54], [-4.07, 8.32, 33.68], [-2.64, 9.05, 30.96], [-5.34, 10.67, 31.08], [2.67, 6.08, 41.42], [0.0, 7.6, 41.16], [1.53, 8.35, 38.75], [1.15, 5.32, 38.9], [2.67, 6.08, 36.19], [0.01, 7.6, 36.19], [1.51, 8.39, 33.63], [1.19, 5.34, 33.51], [2.66, 6.14, 30.96], [0.01, 7.6, 31.24]], "relaxed_positions_A": [[-3.8, 5.7, 6.58], [-0.01, 11.4, 7.74], [-1.9, 5.7, 7.74], [-1.9, 3.8, 8.89], [-3.8, 5.7, 11.49], [-3.8, 3.8, 12.64], [-1.9, 5.7, 12.64], [-1.9, 3.8, 13.79], [-3.8, 5.7, 16.26], [-3.8, 3.8, 17.41], [-1.9, 5.7, 17.41], [-1.9, 3.8, 18.56], [-3.8, 5.7, 21.03], [-3.8, 3.8, 22.18], [-1.9, 5.7, 22.18], [-1.9, 3.8, 23.33], [-3.8, 5.7, 25.93], [-3.67, 3.71, 27.05], [-1.98, 5.8, 27.18], [-1.9, 3.79, 28.18], [-3.8, 9.5, 6.58], [-3.8, 7.6, 7.74], [-1.9, 9.5, 7.74], [-1.9, 7.6, 8.89], [-3.8, 9.49, 11.49], [-3.8, 7.59, 12.64], [-1.9, 9.49, 12.64], [-1.9, 7.59, 13.79], [-3.8, 9.49, 16.26], [-3.8, 7.59, 17.41], [-1.9, 9.49, 17.41], [-1.9, 7.59, 18.56], [-3.8, 9.49, 21.03], [-3.8, 7.59, 22.18], [-1.9, 9.49, 22.18], [-1.9, 7.59, 23.33], [-3.84, 9.57, 25.93], [-3.93, 7.67, 26.94], [-1.9, 9.52, 26.93], [-1.92, 7.65, 28.27], [-3.8, 13.29, 6.58], [-3.8, 11.4, 7.74], [-1.9, 13.29, 7.74], [-1.9, 11.4, 8.89], [-3.8, 13.29, 11.49], [-3.8, 11.39, 12.64], [-5.7, 5.7, 12.64], [-1.9, 11.39, 13.79], [-3.8, 13.29, 16.26], [-3.8, 11.39, 17.41], [-5.7, 5.7, 17.41], [-1.9, 11.39, 18.56], [-3.8, 13.29, 21.03], [-3.8, 11.39, 22.18], [-5.7, 5.7, 22.18], [-1.9, 11.39, 23.33], [-3.75, 13.2, 25.93], [-3.79, 11.39, 27.3], [-1.8, 13.15, 27.15], [-1.85, 11.33, 28.29], [-0.0, 1.9, 6.58], [3.79, 7.6, 7.74], [-5.7, 9.5, 7.74], [-5.7, 7.6, 8.89], [0.0, 1.9, 11.49], [0.0, 0.0, 12.64], [-5.7, 9.49, 12.64], [-5.7, 7.59, 13.79], [0.0, 1.9, 16.26], [0.0, 0.0, 17.41], [-5.7, 9.49, 17.41], [-5.7, 7.59, 18.56], [0.0, 1.9, 21.03], [0.0, 0.0, 22.18], [-5.7, 9.49, 22.18], [-5.7, 7.59, 23.33], [0.0, 1.89, 25.93], [-7.45, 7.52, 26.94], [-5.79, 9.63, 27.15], [-5.69, 7.59, 28.16], [-0.0, 5.7, 6.58], [-0.01, 3.8, 7.74], [1.89, 5.7, 7.74], [1.89, 3.8, 8.89], [0.0, 5.7, 11.49], [0.0, 3.8, 12.64], [1.9, 5.7, 12.64], [1.9, 3.8, 13.79], [0.0, 5.7, 16.26], [0.0, 3.8, 17.41], [1.9, 5.7, 17.41], [1.9, 3.8, 18.56], [0.0, 5.7, 21.03], [0.0, 3.8, 22.18], [1.9, 5.7, 22.18], [1.9, 3.8, 23.33], [-0.03, 5.75, 25.93], [-0.12, 3.88, 27.05], [1.91, 5.66, 26.93], [1.86, 3.85, 28.29], [-0.0, 9.5, 6.58], [-0.01, 7.6, 7.74], [1.89, 9.5, 7.74], [1.89, 7.6, 8.89], [0.0, 9.49, 11.49], [0.0, 7.59, 12.64], [-1.9, 1.9, 12.64], [1.9, 7.59, 13.79], [0.0, 9.49, 16.26], [0.0, 7.59, 17.41], [-1.9, 1.9, 17.41], [1.9, 7.59, 18.56], [0.0, 9.49, 21.03], [0.0, 7.59, 22.18], [-1.9, 1.9, 22.18], [1.9, 7.59, 23.33], [0.04, 9.44, 25.93], [0.0, 7.59, 27.18], [1.99, 9.38, 27.18], [1.93, 7.53, 28.27], [0.38, 10.63, 41.16], [-2.28, 12.15, 40.9], [-4.55, 5.32, 38.49], [-1.13, 9.87, 38.64], [0.38, 10.64, 35.93], [-2.27, 12.15, 35.93], [-4.56, 5.29, 33.48], [-1.17, 9.87, 33.4], [0.36, 10.67, 30.95], [-2.28, 12.18, 31.04], [-5.69, 7.6, 41.16], [-0.76, 1.52, 40.9], [0.76, 2.28, 38.49], [-3.41, 14.43, 38.64], [-5.69, 7.6, 35.93], [-0.75, 1.52, 35.93], [0.77, 2.31, 33.49], [-3.51, 14.47, 33.51], [-5.69, 7.6, 31.15], [-0.71, 1.54, 31.16], [-0.38, 4.56, 41.16], [-3.04, 6.08, 40.9], [-1.51, 6.83, 38.49], [-1.89, 3.8, 38.64], [-0.38, 4.56, 35.93], [-3.03, 6.08, 35.93], [-1.49, 6.81, 33.46], [-1.89, 3.8, 33.39], [-0.36, 4.53, 30.95], [-3.08, 6.05, 31.15], [-2.65, 9.12, 41.16], [-5.31, 10.63, 40.9], [-3.79, 11.39, 38.49], [-4.17, 8.35, 38.64], [-2.65, 9.12, 35.93], [-5.31, 10.64, 35.93], [-3.79, 11.39, 33.42], [-4.08, 8.32, 33.51], [-2.64, 9.04, 30.92], [-5.31, 10.62, 31.04], [2.66, 6.08, 41.16], [0.0, 7.6, 40.9], [1.52, 8.35, 38.49], [1.15, 5.32, 38.64], [2.66, 6.08, 35.93], [0.0, 7.6, 35.93], [1.5, 8.38, 33.46], [1.18, 5.32, 33.4], [2.65, 6.15, 30.92], [0.0, 7.6, 31.06]], "largest_force_eV_per_A": 0.031}, "notes_on_the_results": {"warnings": ["r²SCAN all but closes SnO's gap, so its edges are less sure.", "The Fermi level has reached r²SCAN's own conduction band, whose carriers hold it back, so the barriers are less sure. The edges are read just behind the relaxed atoms.", "A negative barrier's size isn't reliable, since the edges were corrected after the charge had settled, and the k-mesh misses the band's extremum. It means that there is little or no barrier, and that the other is about the gap."]}, "run_times": ["structure search with the learned potential PET-MAD and D3 (170 atoms): 332 s on 16 vCPUs (AMD EPYC).", "r²SCAN+rVV10 potentials and edges of a bulk crystal in our DFT code (4 atoms): 7 s on 16 vCPUs (Intel Xeon).", "HSE06 band edges of a bulk crystal in our DFT code (4 atoms): 8 s on 16 vCPUs (AMD EPYC).", "r²SCAN+rVV10 relaxation of a slab in our DFT code, 3 runs (50 to 170 atoms): 100 to 773 s each on 16 vCPUs (Intel Xeon).", "r²SCAN+rVV10 single point of a slab in our DFT code (170 atoms): 365 s on 60 vCPUs (Intel Xeon).", "r²SCAN+rVV10 single point of a slab in our DFT code, 2 runs (50 to 120 atoms): 118 to 669 s each on 16 vCPUs (Intel Xeon)."]}